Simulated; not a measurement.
{"property": "nucleation of a metal on a surface: a small cluster, flat against heaped", "metal": "Ti", "atoms": 5, "substrate": "bare cubic TaN(100), distorted", "series": ["Ti clusters on bare cubic TaN(100), distorted, by the number of atoms", "Clusters of 5 atoms on bare cubic TaN(100), distorted, by the metal", "Clusters of 5 Ti atoms, by the substrate"], "slab": "The slab was cut from the bulk crystal, with 3 atomic layers. The lowest is held at the bulk's places. Its cell has 96 atoms. Real cubic TaN has vacancies. This perfect, thin slab distorts, which in r²SCAN+rVV10 lifts one top N in four and lowers the energy by about 0.17 eV for each top Ta. That pattern is this cell's, not a measured one, and another functional or an adsorbate can change it. ", "method": "Plane-wave PAW DFT, with a dipole correction, a 3×3 k-mesh and 0.15 eV of Gaussian smearing, from which the energies are extrapolated to none. PBEsol (cutoff 510 eV) chose the structures. r²SCAN+rVV10 (510 eV) and RPBE (510 eV) relaxed those again wherever they give a value, with no wider search. All are on r²SCAN+rVV10's lattice. In the DFT code each final energy had a search for lower electronic states with collinear spins, which doesn't try every magnetic order. There is no spin–orbit, zero-point or thermal term, and no vibrations were calculated. The free atom is in each method's lowest state, which needn't be the real atom's.", "search": "The learned potentials PET-MAD-S v1.6.0 and PET-OMat-S v1.0.0 (with D3) and a third one relaxed 550 random, grown and altered starts, some of them as deep as the lone adatom, and any that split or came within 4.3 Å of its periodic image was dropped. PBEsol at 450 eV on a 2×2 k-mesh shifted off Γ began to relax 30 of their low structures, and went on with 8, of which 4 had the full settings. A potential also chose some of the relaxations' steps, but every structure here ends on DFT's own forces (at most 0.06 eV/Å, or 0.08 in the other relaxed methods). In RPBE and r²SCAN+rVV10 the lone adatom is a lower one, at another site or spin than the one that is printed, from a separate search for its diffusion in the same cell. The clusters had no such search, so that is left out of the agreement on the binding's sign.", "definitions": "A cluster is heaped if an atom sits on top of others, or stands over 1.2 Å above one and clearly further from the slab, so an upright one counts. Any other is called flat, and can be tilted, puckered or even three-dimensional. Either may be a saddle. One under which a bond of the slab has parted counts apart, as reacted. Reactions, alloying and defects weren't searched for. But for their difference, the energies are of the lower of flat and heaped, and a positive binding is a gain.", "known_errors": "This method missed our own marks against measurements. In r²SCAN+rVV10, dimers' binding on metals had a median error of 47% (0.09 eV; always guessing the measured median gives 34%), too strong in 6 of 14, with the right sign in 10 of 11 changes over 0.1 eV. Lone atoms' binding, nearly all on metals, had a median error of 26% (0.53 eV; always guessing the measured median gives 15%), too strong in 21 of 26, with the right sign in 48 of 62 changes over 0.1 eV. Whether the flat cluster of six is the lower gave the observed wetting in 50 of 59 pairs, and wrongly said 'wets' in 9 and 'does not wet' in 0, while guessing that metals alone are wetted gets 50. No nitride, silica or passivated face was among these. A search of twice the effort from another seed, on 25 random pairs of this sort, ended over 0.1 eV lower for 8 of 129 structures and as much higher for 1 (by at most 1.2 eV, or 11% of that one's binding against free atoms). It found 6 forms that the first hadn't, and missed 3. With a denser mesh (and a metal one layer thicker) or a wider sheet, the binding per atom of 12 clusters of four against free atoms moved by at most 0.09 eV (2%). Heaped less flat moved by at most 0.11 eV (10% of its mean size), but for one case whose new search missed the lowest heap, by 2.0 eV.", "doubts": ["Some of these results are doubtful; see the notes after them."], "energies_eV": {"heaped less flat, for the whole cluster (positive if flat is lower)": {"PBEsol": 0.31, "r²SCAN+rVV10": 0.5}, "binding per atom, against lone adatoms": {"PBEsol": 1.11, "r²SCAN+rVV10": 0.89}, "binding of the last atom, against a lone adatom": {"PBEsol": 1.04, "r²SCAN+rVV10": 0.98}, "energy per atom over the bulk metal": {"PBEsol": 0.45, "r²SCAN+rVV10": 0.43}, "binding per atom, against free atoms": {"PBEsol": 5.37, "r²SCAN+rVV10": 4.45}, "binding against two clusters, of 3 and 2 atoms": {"PBEsol": 1.93, "r²SCAN+rVV10": 1.9}}, "agreement_on_the_sign": {"heaped less flat, for the whole cluster (positive if flat is lower)": "all 2 methods agree"}, "changes_of_form": ["In RPBE the flat cluster reacted with the surface."], "reacted_over_the_lowest_intact_in_PBEsol_eV": -1.26, "structures_in_PBEsol": {"surface_cell_ang": [[12.41, 0.0], [0.0, 12.41]], "flat": {"shape": "planar", "raised_atoms": 0, "distances_between_neighbours_ang": [2.65, 2.66, 2.67, 2.8, 2.81, 3.18], "each_atom's_nearest_in_the_slab_ang": ["N 1.94", "N 2.03", "N 2.04", "N 1.93", "N 1.91"], "heights_over_the_clean_slab's_highest_atom_but_H_ang": [1.55, 1.7, 1.74, 1.56, 1.56], "largest_move_of_a_slab_atom_but_H_ang": 0.37, "bader_charge_e": 2.74, "atoms'_Hirshfeld_moments_muB": [0.3, 0.0, 0.1, 0.0, 0.5], "moment_of_the_cell_muB": 0.9, "work_function_eV": 3.32, "binding_within_the_cluster_lifted_off_and_frozen_eV": 10.23, "binding_of_that_frozen_cluster_to_the_slab_eV": 16.64, "distance_to_its_periodic_image_ang": 6.8, "atoms_from_its_middle_ang": ["Ti -1.17 0.73 -0.07", "Ti -0.84 -2.04 0.08", "Ti 1.41 0.20 0.12", "Ti 1.79 -2.43 -0.06", "Ti -1.18 3.55 -0.06"], "nearest_slab_atoms_ang": ["N -1.32 3.76 -1.95", "N 1.93 -2.48 -1.99", "N -1.25 0.70 -2.01", "N -1.34 -2.47 -1.85", "N 1.92 0.69 -1.79", "Ta 0.29 -0.92 -1.97", "Ta 0.43 2.30 -1.85", "Ta 0.27 -4.04 -1.89", "Ta -2.97 2.16 -1.93", "Ta 3.51 -0.84 -1.92", "Ta -2.92 -0.87 -1.91", "Ta 0.40 5.28 -1.95", "Ta 3.50 -4.10 -1.99", "Ta -2.90 5.41 -1.98"]}, "heaped": {"shape": "three-dimensional", "raised_atoms": 1, "distances_between_neighbours_ang": [2.41, 2.41, 2.44, 2.44, 3.11, 3.14, 3.14, 3.14], "each_atom's_nearest_in_the_slab_ang": ["N 1.96", "N 1.96", "Ta 2.82", "N 1.95", "N 1.96"], "heights_over_the_clean_slab's_highest_atom_but_H_ang": [1.63, 1.63, 2.61, 1.62, 1.62], "largest_move_of_a_slab_atom_but_H_ang": 0.34, "bader_charge_e": 2.33, "atoms'_Hirshfeld_moments_muB": [0.0, 0.0, 0.0, 0.0, 0.0], "moment_of_the_cell_muB": 0.0, "work_function_eV": 3.34, "binding_within_the_cluster_lifted_off_and_frozen_eV": 12.54, "binding_of_that_frozen_cluster_to_the_slab_eV": 14.02, "distance_to_its_periodic_image_ang": 9.3, "atoms_from_its_middle_ang": ["Ti 1.56 -1.57 -0.19", "Ti 1.56 1.57 -0.19", "Ti 0.03 0.00 0.79", "Ti -1.58 -1.55 -0.21", "Ti -1.57 1.55 -0.20"], "nearest_slab_atoms_ang": ["N -1.56 -1.59 -2.16", "N -1.55 1.60 -2.16", "N 1.56 -1.53 -2.15", "N 1.57 1.53 -2.15", "Ta -0.01 0.00 -2.03", "Ta 3.06 -3.17 -2.16", "Ta 3.06 3.18 -2.16", "Ta -3.20 0.01 -2.13", "Ta 0.06 3.23 -2.14", "Ta 0.05 -3.23 -2.14", "Ta -3.19 3.16 -2.18", "Ta -3.19 -3.18 -2.18", "Ta 3.27 0.00 -2.14"]}, "reacted": {"shape": "planar", "distances_between_neighbours_ang": [2.7, 2.71, 2.73, 2.78, 2.88, 3.11], "each_atom's_nearest_in_the_slab_ang": ["N 1.91, N 2.00", "N 2.02", "N 1.94", "N 1.89, N 1.92", "N 1.96"], "heights_over_the_clean_slab's_highest_atom_but_H_ang": [1.87, 1.66, 1.59, 1.55, 1.23], "slab_bonds_parted": {"N–Ta": 6}, "largest_move_of_a_slab_atom_but_H_ang": 2.49, "bader_charge_e": 3.9, "atoms'_Hirshfeld_moments_muB": [0.0, 0.0, 0.0, 0.0, 0.0], "moment_of_the_cell_muB": 0.0, "work_function_eV": 3.3, "distance_to_its_periodic_image_ang": 6.9, "atoms_from_its_middle_ang": ["Ti -0.30 -1.26 0.29", "Ti 2.00 0.81 0.08", "Ti 2.40 -1.86 0.01", "Ti -3.47 0.95 -0.03", "Ti -0.64 1.35 -0.35"], "nearest_slab_atoms_ang": ["N -1.88 -0.03 0.29", "N -1.19 -2.58 -0.76", "N -3.78 1.06 -1.91", "N 2.42 -2.07 -1.92", "N 2.56 1.21 -1.82", "Ta 0.98 -0.36 -2.01", "Ta -2.26 2.80 -1.97", "Ta 1.03 2.82 -1.98", "Ta -2.10 -0.71 -1.81", "Ta 4.09 -0.42 -1.88", "Ta 0.53 -3.29 -1.74", "Ta 4.07 -3.54 -1.95", "Ta -5.40 -0.52 -1.92", "Ta -5.39 2.75 -1.93", "N -0.65 4.29 -1.77"]}}, "lone_adatom": {"binding_against_the_free_atom_eV": {"PBEsol": 4.27, "r²SCAN+rVV10": 3.56, "RPBE": 3.58}, "in_PBEsol": {"each_atom's_nearest_in_the_slab_ang": ["N 1.85"], "heights_over_the_clean_slab's_highest_atom_but_H_ang": [1.47], "largest_move_of_a_slab_atom_but_H_ang": 0.15, "bader_charge_e": 0.67, "atoms'_Hirshfeld_moments_muB": [0.0], "moment_of_the_cell_muB": 0.0, "work_function_eV": 3.2}}, "free_atom's_unpaired_electrons": {"PBEsol": 4.0, "r²SCAN+rVV10": 4.0, "RPBE": 3.7}, "bulk_metal_cohesive_energy_eV": {"PBEsol": 5.82, "r²SCAN+rVV10": 4.88, "RPBE": 4.81}, "clean_slab_in_PBEsol": {"work_function_eV": 3.39}, "other_runs": "Those of the lone adatom, the clean slab and the other references are in this pair's record of two atoms, and each smaller cluster's in its own.", "notes_on_the_results": {"doubts": ["The lone adatom is only metastable. A separate search found one that stretches or opens a bond of the surface, and is more strongly bound by 0.47 eV in r²SCAN+rVV10 (12% of its binding).", "With 5 Ti a learned potential gave a lower structure that came too near its periodic image, such as an endless chain, so a larger cell may hold a lower and longer shape.", "With 2, 3, 4 and 5 Ti a reacted structure lies lower in PBEsol, so the intact ones that the energies use are only metastable.", "The clean slab is magnetic in r²SCAN+rVV10, which may be an artefact, and the energies there include whatever of that magnetism the metal quenches."]}, "run_times": ["relaxations with a learned potential, and not DFT, 5 runs (101 atoms): 1 to 32 s each on one shared H100.", "search for a cluster's structures on the learned potential PET-MAD-S v1.6.0 (101 atoms): 999 s on 8 vCPUs (AMD EPYC).", "search for a cluster's structures on the learned potential PET-OMat-S v1.0.0 (101 atoms): 484 s on 8 vCPUs (AMD EPYC).", "PBEsol points of a first look at a cluster, in the DFT code, 6 runs (101 atoms): 237 to 460 s each on 16 vCPUs (AMD EPYC).", "PBEsol points of a first look at a cluster (first steps chosen on PET-MAD-S v1.6.0, corrected to them), in the DFT code, 7 runs (101 atoms): 199 to 772 s each on 16 vCPUs (AMD EPYC, Intel Xeon).", "PBEsol points of a first look at a cluster (first steps chosen on PET-OMat-S v1.0.0, corrected to them), in the DFT code, 7 runs (101 atoms): 213 to 850 s each on 16 vCPUs (AMD EPYC, Intel Xeon).", "PBEsol points that relax a cluster (first steps chosen on PET-MAD-S v1.6.0, corrected to them), in the DFT code, 2 runs (101 atoms): 801 to 1,475 s each on 16 vCPUs (AMD EPYC, AMD EPYC 9755).", "PBEsol points that relax a cluster (first steps chosen on PET-OMat-S v1.0.0, corrected to them), in the DFT code (101 atoms): 260 s on 8 vCPUs (AMD EPYC).", "PBEsol points that relax a cluster (first steps chosen on PET-MAD-S v1.6.0, corrected to them), in the DFT code, 2 runs (101 atoms): 611 to 628 s each on 8 vCPUs (AMD EPYC).", "PBEsol points that relax a cluster, in the DFT code (101 atoms): 157 s on 8 vCPUs (AMD EPYC).", "PBEsol points that relax a cluster, with the search for lower states (first steps chosen on PET-MAD-S v1.6.0, corrected to them), in the DFT code, 3 runs (101 atoms): 1,446 to 2,498 s each on 32 vCPUs (AMD EPYC 9755, Intel Xeon).", "PBEsol points that relax a cluster, with the search for lower states, in the DFT code (101 atoms): 2,532 s on 32 vCPUs (AMD EPYC 9755).", "search for a cluster's structures at the lone adatom's depth, on the learned potential PET-MAD-S v1.6.0 (101 atoms): 204 s on 16 vCPUs (Intel Xeon).", "search for a cluster's structures at the lone adatom's depth, on the learned potential PET-OMat-S v1.0.0 (101 atoms): 95 s on 16 vCPUs (Intel Xeon).", "PBEsol points of a first look at a cluster (first steps chosen on PET-MAD-S v1.6.0, corrected to them), in the DFT code, 5 runs (101 atoms): 24 to 43 s each on one H100.", "PBEsol points of a first look at a cluster (first steps chosen on PET-OMat-S v1.0.0, corrected to them), in the DFT code, 5 runs (101 atoms): 24 to 38 s each on one H100.", "PBEsol points that relax a cluster (first steps chosen on PET-MAD-S v1.6.0, corrected to them), in the DFT code, 2 runs (101 atoms): 49 to 54 s each on one H100.", "r²SCAN+rVV10 points that relax a cluster, with the search for lower states (first steps chosen on PET-MAD-S v1.6.0, corrected to them), in the DFT code, 2 runs (101 atoms): 6,062 to 6,741 s each on 32 vCPUs (AMD EPYC 9755, Intel Xeon).", "r²SCAN+rVV10 points that relax a cluster, with the search for lower states, in the DFT code, 3 runs (101 atoms): 4,896 to 6,137 s each on 32 vCPUs (AMD EPYC 9755, Intel Xeon).", "RPBE points that relax a cluster, with the search for lower states (first steps chosen on PET-MAD-S v1.6.0, corrected to them), in the DFT code, 2 runs (101 atoms): 4,744 to 6,644 s each on 32 vCPUs (AMD EPYC 9755).", "PBEsol single points of a cluster lifted off its slab, with the search for lower states, in the DFT code, 2 runs (5 atoms): 193 to 222 s each on 8 vCPUs (AMD EPYC 9755, Intel Xeon)."]}